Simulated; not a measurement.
{"series": "OH replaced by X (1.6 per nm², or 2/9 for each (1×1) cell of the unreconstructed face), on hydroxylated anatase TiO₂(001), with 4.7 terminal OH per nm²", "what_changes": "the halogen X", "about": "These values are gathered from the members' own records, and the series may have further members that aren't given here. A pair of members is compared in the methods that have both. The methods disagree on it if two put it in opposite orders, each by more than any stated margin, and it's otherwise too close to tell if one is within that margin. Signs are counted likewise. A percentage is null where the mean size is within the margin. Agreement between methods doesn't show that they're right.", "quantities": [{"quantity": "the mean energy of OH(surface) + HX(g) → X(surface) + H₂O(g), in eV", "methods_and_checks": ["r²SCAN+rVV10, on the lowest structures that a search on learned potentials and DFT's relaxations found. A mean or a change counts from the starting surface. RPBE, rev-vdW-DF2 and HSE06 are single points on the r²SCAN+rVV10 structures and lattice, and of those only rev-vdW-DF2 has dispersion. The cell keeps the untreated lattice, so a modified layer can be strained. Energies have no zero-point, thermal or spin–orbit terms, and none is a barrier. These values haven't been checked against measurements."], "members": [{"member": "F", "note": "Back bonds broken in the cell, besides those of the atoms that were exchanged: 1. Added atoms that lie beneath a neighbour: 0. A structure with no broken back bond, and no added atom beneath a neighbour, is within 0.01 eV for each added atom, which is too near to rank.", "r²SCAN+rVV10": -0.43, "RPBE": -0.56, "rev-vdW-DF2": -0.41, "HSE06": -0.47}, {"member": "Cl", "note": "The added atoms lie on the surface, and break none of its back bonds.", "r²SCAN+rVV10": -0.05, "RPBE": -0.09, "rev-vdW-DF2": -0.04, "HSE06": -0.05}, {"member": "Br", "note": "Back bonds broken in the cell, besides those of the atoms that were exchanged: 1. Added atoms that lie beneath a neighbour: 0.", "r²SCAN+rVV10": -0.12, "RPBE": -0.02, "rev-vdW-DF2": -0.09, "HSE06": -0.02}], "agreement": {"margin": 0.03, "all methods": {"on_each_member's_sign": {"agree": 2, "disagree": 0, "too_close_to_tell": 1}, "on_each_pair's_order": {"agree": 2, "disagree": 1}}, "RPBE against r²SCAN+rVV10": {"on_each_member's_sign": {"agree": 2, "disagree": 0, "too_close_to_tell": 1}, "on_each_pair's_order": {"agree": 2, "disagree": 1}, "mean_difference": -0.0233, "mean_absolute_difference_as_percent_of_the_mean_size": 45.0, "mean_absolute_difference_in_changes_between_members_as_percent_of_their_mean_size": 60.5}, "rev-vdW-DF2 against r²SCAN+rVV10": {"on_each_member's_sign": {"agree": 3, "disagree": 0}, "on_each_pair's_order": {"agree": 3, "disagree": 0}, "mean_difference": 0.02, "mean_absolute_difference_as_percent_of_the_mean_size": 10.0, "mean_absolute_difference_in_changes_between_members_as_percent_of_their_mean_size": 5.3}, "HSE06 against r²SCAN+rVV10": {"on_each_member's_sign": {"agree": 2, "disagree": 0, "too_close_to_tell": 1}, "on_each_pair's_order": {"agree": 2, "disagree": 0, "too_close_to_tell": 1}, "mean_difference": 0.02, "mean_absolute_difference_as_percent_of_the_mean_size": 23.3, "mean_absolute_difference_in_changes_between_members_as_percent_of_their_mean_size": 36.8}}}, {"quantity": "the rise of the vacuum level over the slab's inside, in eV", "methods_and_checks": [{"for": ["F", "Br"], "about": "r²SCAN+rVV10, on the lowest structures that a search on learned potentials and DFT's relaxations found. A mean or a change counts from the starting surface. RPBE, rev-vdW-DF2 and HSE06 are single points on the r²SCAN+rVV10 structures and lattice, and of those only rev-vdW-DF2 has dispersion. The cell keeps the untreated lattice, so a modified layer can be strained. Energies have no zero-point, thermal or spin–orbit terms, and none is a barrier. These values haven't been checked against measurements. A rebuilt layer's shift of levels depends on the structure that its search ended in, which all the methods share. In 76 such layers a second search moved it by a mean 22% (0.24 eV) in r²SCAN+rVV10, and by up to 2 eV, with a change of sign. It moved 78 plain overlayers' shifts by a mean 4%, and seven of those by 0.05 to 0.5 eV."}, {"for": ["Cl"], "about": "r²SCAN+rVV10, on the lowest structures that a search on learned potentials and DFT's relaxations found. A mean or a change counts from the starting surface. RPBE, rev-vdW-DF2 and HSE06 are single points on the r²SCAN+rVV10 structures and lattice, and of those only rev-vdW-DF2 has dispersion. The cell keeps the untreated lattice, so a modified layer can be strained. Energies have no zero-point, thermal or spin–orbit terms, and none is a barrier. These values haven't been checked against measurements."}], "members": [{"member": "F", "r²SCAN+rVV10": 0.38, "RPBE": 0.36, "rev-vdW-DF2": 0.37, "HSE06": 0.38}, {"member": "Cl", "r²SCAN+rVV10": 0.47, "RPBE": 0.48, "rev-vdW-DF2": 0.45, "HSE06": 0.47}, {"member": "Br", "r²SCAN+rVV10": 0.23, "RPBE": 0.24, "rev-vdW-DF2": 0.2, "HSE06": 0.21}], "agreement": {"margin": 0.03, "all methods": {"on_each_member's_sign": {"agree": 3, "disagree": 0}, "on_each_pair's_order": {"agree": 3, "disagree": 0}}, "RPBE against r²SCAN+rVV10": {"on_each_member's_sign": {"agree": 3, "disagree": 0}, "on_each_pair's_order": {"agree": 3, "disagree": 0}, "mean_difference": 0.0, "mean_absolute_difference_as_percent_of_the_mean_size": 3.7, "mean_absolute_difference_in_changes_between_members_as_percent_of_their_mean_size": 12.5}, "rev-vdW-DF2 against r²SCAN+rVV10": {"on_each_member's_sign": {"agree": 3, "disagree": 0}, "on_each_pair's_order": {"agree": 3, "disagree": 0}, "mean_difference": -0.02, "mean_absolute_difference_as_percent_of_the_mean_size": 5.6, "mean_absolute_difference_in_changes_between_members_as_percent_of_their_mean_size": 8.3}, "HSE06 against r²SCAN+rVV10": {"on_each_member's_sign": {"agree": 3, "disagree": 0}, "on_each_pair's_order": {"agree": 3, "disagree": 0}, "mean_difference": -0.00667, "mean_absolute_difference_as_percent_of_the_mean_size": 1.9, "mean_absolute_difference_in_changes_between_members_as_percent_of_their_mean_size": 8.3}}}]}